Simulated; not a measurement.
{"series": "Adsorption of CO2 on β-Ga₂O₃(010)", "what_changes": "how the surface is ended", "about": "These values are gathered from the members' own records, and the series may have further members that aren't given here. A pair of members is compared in the methods that have both. The methods disagree on it if two put it in opposite orders, each by more than any stated margin, and it's otherwise too close to tell if one is within that margin. Signs are counted likewise. A percentage is null where the mean size is within the margin. Agreement between methods doesn't show that they're right.", "quantities": [{"quantity": "adsorption energy, in eV", "methods_and_checks": ["Plane-wave PAW DFT, with one adsorbate in a periodic slab's cell. A learned potential proposed the poses, r²SCAN+rVV10 relaxed the best, and the other functionals took its lowest structure, which they relaxed again on metals and left as it was elsewhere, so another form may be lower in them. Each value is for the lowest structure found in which the adsorbate stays whole, counted from the clean slab and the free adsorbate, and is negative for binding. A member that reacted in every start, or in effect in its lowest structure, is missing. Reactions weren't searched for and no barrier was calculated, so a member with no remark on a lower product may be only metastable too. Members can also differ in their cell, as each one's coverage shows, and unlike surfaces in their slab's thickness and in how fully they're ended."], "members": [{"member": "bare β-Ga₂O₃(010)", "note": "0.7 per nm²; C bonded to the surface's O at 1.35 Å; counted from a metastable form of the clean slab", "r²SCAN+rVV10": -1.7, "rev-vdW-DF2": -1.26, "RPBE-D3": -0.83, "HSE06-D3": -1.67, "ωB97M-V": -1.71}, {"member": "fluorinated β-Ga₂O₃(010), with 2.9 terminal F and 8.7 bridging F per nm²", "note": "0.7 per nm²; O bonded to the surface's Ga at 2.13 Å; counted from a metastable form of the clean slab; its class is unchecked against measurements", "r²SCAN+rVV10": -0.67, "rev-vdW-DF2": -0.45, "RPBE-D3": -0.25, "HSE06-D3": -0.53, "ωB97M-V": -0.64}, {"member": "hydroxylated β-Ga₂O₃(010), with 5.8 terminal OH and 5.8 bridging OH per nm²", "note": "0.7 per nm²; no bond to the surface; counted from a metastable form of the clean slab; its class is unchecked against measurements", "r²SCAN+rVV10": -0.42, "rev-vdW-DF2": -0.28, "RPBE-D3": -0.28, "HSE06-D3": -0.32, "ωB97M-V": -0.4}], "agreement": {"margin": 0.05, "all methods": {"on_each_member's_sign": {"agree": 3, "disagree": 0}, "on_each_pair's_order": {"agree": 2, "disagree": 0, "too_close_to_tell": 1}}, "rev-vdW-DF2 against r²SCAN+rVV10": {"on_each_member's_sign": {"agree": 3, "disagree": 0}, "on_each_pair's_order": {"agree": 3, "disagree": 0}, "mean_difference": 0.267, "mean_absolute_difference_as_percent_of_the_mean_size": 28.7, "mean_absolute_difference_in_changes_between_members_as_percent_of_their_mean_size": 23.4}, "RPBE-D3 against r²SCAN+rVV10": {"on_each_member's_sign": {"agree": 3, "disagree": 0}, "on_each_pair's_order": {"agree": 2, "disagree": 0, "too_close_to_tell": 1}, "mean_difference": 0.477, "mean_absolute_difference_as_percent_of_the_mean_size": 51.3, "mean_absolute_difference_in_changes_between_members_as_percent_of_their_mean_size": 57.0}, "HSE06-D3 against r²SCAN+rVV10": {"on_each_member's_sign": {"agree": 3, "disagree": 0}, "on_each_pair's_order": {"agree": 3, "disagree": 0}, "mean_difference": 0.09, "mean_absolute_difference_as_percent_of_the_mean_size": 9.7, "mean_absolute_difference_in_changes_between_members_as_percent_of_their_mean_size": 8.6}, "ωB97M-V against r²SCAN+rVV10": {"on_each_member's_sign": {"agree": 3, "disagree": 0}, "on_each_pair's_order": {"agree": 3, "disagree": 0}, "mean_difference": 0.0133, "mean_absolute_difference_as_percent_of_the_mean_size": 2.2, "mean_absolute_difference_in_changes_between_members_as_percent_of_their_mean_size": 3.1}}}]}